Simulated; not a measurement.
{"material": "Pmc2₁ AlInN₂(010) [wurtzite (10-10)] on Fm-3m PbTe(100)", "family": "junctions of semiconductors and insulators", "design": {"substrate": "PbTe", "film": "AlInN2", "fit": 1}, "method": "One abrupt interface between two stoichiometric slabs in vacuum, at 0 K, with the film strained to the substrate. Indices are on the axes of each space group's standard setting. Each crystal was relaxed beforehand in r²SCAN+rVV10 in VASP. The learned potential PET-MAD ranked its faces and endings, and with D3 chose the arrangement, and but for magnetic metals and some other magnets set the film's thinning and inner displacements and each slab's far face, which DFT holds as they are. r²SCAN+rVV10 in our DFT code (PAW, 480 eV, dipole correction) relaxed up to 6 Å on each side of the interface, and the same atoms of each slab alone, for up to three pairs of endings. The values are those of the pair with the highest work of separation less the cost of its two cuts, which is the potential's less what the bare slabs gain in DFT. Band edges are those of the unstrained bulk crystals in HSE06, plus any spin–orbit shift, lined up by the atoms' potentials in each slab's middle, and followed to the interface along any field there. The spin–orbit shifts of PbTe are HSE06's own, on that build. They're how far the whole zone's edges move, against the mean potential, when the coupling is turned on. The spin–orbit shifts of AlInN₂ are from r²SCAN in VASP.", "check_against_measurements": {"summary": "The valence offsets were compared with published measurements on 103 pairs, whatever face was measured, and the conduction offsets on 40, many of them derived from measured gaps. They were 0.91 and 0.93 eV off (root mean square). Half of the valence offsets were within 0.38 eV, but 19 missed by over 1 eV, and the worst by 3.9 eV. Sorted afterwards, those with a face that is said to be made neutral by a partly filled plane, or with a warning of a field, did no better than predicting no change, and those with a gap of over 6 eV were about 1.2 eV off. The work and the dipole are unchecked. About a fifth of the library was added after this comparison: most of its magnets, ordered alloys and semimetals, every crystal of over 24 atoms, and those with Pr, Nd or a noble gas.", "properties": {"valence offset": {"bar": "missed, with a mean error in a change of 0.92 eV, against a bar of 0.35 and 1.76 for predicting no change", "least_change_taken_as_resolved": "0.95 eV"}, "conduction offset": {"bar": "missed, with a mean error in a change of 0.70 eV, against a bar of 0.35 and 1.42 for predicting no change", "least_change_taken_as_resolved": "0.95 eV"}}}, "known_limit": "Our DFT code often warns that a k-mesh, which is shifted off Γ, lacks the crystal's symmetry. For 107 bulk crystals with that warning, the HSE06 gaps were within 0.1 eV of VASP's. Its effect on the slabs is untested.", "warnings": ["Under this face, AlInN₂'s ordered cell has planes with unlike shares of In and Al, where a random alloy's are alike. So its bare levels and the values belong to this ordering and ending, and needn't be the alloy's.", "AlInN₂ is a small ordered cell, which stands for a crystal whose mixed atoms are usually disordered. Its gap and band edges may differ from a random one's by a few tenths of an eV.", "Nothing tests how far the two crystals would react in time, or whether this interface could be grown. Other faces, endings or oxygen contents can give very different values."], "caution": "Some of these results are doubtful; see the notes after them.", "substrate": {"formula": "PbTe", "space_group": "Fm-3m", "lattice_lengths_A": [6.508, 6.508, 6.508], "face": "(100)", "cells_in_the_ending": 1, "outer_planes_before_relaxing": "PbTe, PbTe at 3.3 Å", "on_the_relaxed_bare_face": "each element's outermost atom lies at a depth of 0.0 Å for Te and 0.2 Å for Pb", "hse06_gap_eV": 0.2, "r2scan_rvv10_gap_without_spin_orbit_coupling_eV": 1.03, "spin_orbit_coupling_included": true, "bare_ionisation_energy_eV": 4.7, "bare_electron_affinity_eV": 4.5}, "film": {"formula": "AlInN2", "space_group": "Pmc2_1", "lattice_lengths_A": [3.288, 5.762, 5.368], "face": "(010)", "cells_in_the_ending": 1, "outer_planes_before_relaxing": "InN, AlN at 1.0 Å, AlN at 2.7 Å", "on_the_relaxed_bare_face": "each element's outermost atom lies at a depth of 0.0 Å for N, 0.1 Å for In and 0.8 Å for Al", "note": "The lattice lengths are the unstrained crystal's, and the bare levels the strained film's.", "hse06_gap_eV": 2.51, "r2scan_rvv10_gap_without_spin_orbit_coupling_eV": 1.75, "spin_orbit_coupling_included": true, "bare_ionisation_energy_eV": 6.07, "bare_electron_affinity_eV": 3.56}, "fit": "6 cells of AlInN₂(010) on 5 of PbTe(100), with [100] along [001], in 105.9 Å² and 262 atoms; the film is strained by +1.0% and −1.0% in the plane and +0.2% along its normal", "values": {"valence_offset_eV": -1.42, "conduction_offset_eV": 0.9, "work_of_separation_J_per_m2": 0.98, "shortest_distance_across_A": 2.34, "interface_dipole_eV": -0.05, "alignment": "straddling (type I), with the lower conduction edge in PbTe and the higher valence edge in PbTe"}, "standard_errors": {}, "definitions": {"valence_offset_eV": "The film's valence edge less the substrate's.", "conduction_offset_eV": "The film's conduction edge less the substrate's.", "work_of_separation_J_per_m2": "The energy to part the interface into two relaxed slabs, with the film still strained.", "shortest_distance_across_A": "The shortest distance between an atom of the substrate and one of the film.", "interface_dipole_eV": "How far joining raises the film's levels against the substrate's, from where a common vacuum level puts them."}, "search": ["the learned potential PET-MAD, with D3's dispersion, relaxed 32 placings, and has a work of separation of 1.01 J/m² for this one", "PbTe ends, before relaxing and in one cell of its face, in PbTe, PbTe at 3.3 Å", "AlInN₂ ends, before relaxing and in one cell of its face, in InN, AlN at 1.0 Å, AlN at 2.7 Å", "AlInN₂'s indices are on its ordered cell's axes, and its (010) is the (10-10) face of its parent wurtzite"], "other_endings": [], "bonding": "shortest distance across 2.34 Å (N–Pb, the film's atom first); contacts within 1.17 times their covalent radii and 0.7 Å of both atoms' shortest: N–Pb 3.8 per nm² at 2.34–2.43 Å, In–Te 4.7 per nm² at 2.83–3.12 Å, In–Pb 0.9 per nm² at 3.16 Å", "structure": {"cell_A": [[4.602, 4.602, 0.0], [-13.805, 9.203, 0.0], [0.0, 0.0, 57.6]], "symbols": "Pb Te Pb Te Pb Te Pb Te Pb Te Pb Te Pb Te Pb Te Pb Te Pb Te Pb Te Pb Te Pb Te Pb Te Pb Te Pb Te Pb Te Pb Te Pb Te Pb Te Pb Te Pb Te Pb Te Pb Te Pb Te Pb Te Pb Te Pb Te Pb Te Pb Te Pb Te Pb Te Pb Te Pb Te Pb Te In N Al N N Al N In In N Al N N Al N In In N Al N N Al N In In N Al N N Al N In In N Al N N Al N In In N Al N N Al N In In N Al N N Al N In In N Al N N Al N In In N Al N N Al N In In N Al N N Al N In In N Al N N Al N In In N Al N N Al N In In N Al N N Al N In In N Al N N Al N In In N Al N N Al N In In N Al N N Al N In In N Al N N Al N In In N Al N N Al N In In N Al N N Al N In In N Al N N Al N In In N Al N N Al N In In N Al N N Al N In In N Al N N Al N In In N Al N N Al N In", "substrate_atoms": 70, "positions_from_the_learned_potential_A": [[-9.21, 9.21, 7.38], [-6.91, 11.51, 7.23], [-6.9, 11.5, 10.36], [-9.2, 9.2, 10.45], [-9.2, 9.2, 13.75], [-6.9, 11.5, 13.75], [-6.9, 11.5, 17.0], [-9.2, 9.2, 17.0], [-9.2, 9.2, 20.26], [-6.9, 11.5, 20.26], [-6.92, 11.59, 23.39], [-9.19, 9.25, 23.4], [-9.3, 9.54, 27.06], [-5.58, 11.36, 26.46], [-4.61, 4.61, 7.38], [-2.31, 6.9, 7.23], [-2.3, 6.9, 10.36], [-4.6, 4.6, 10.45], [-4.6, 4.6, 13.75], [-2.3, 6.9, 13.75], [-2.3, 6.9, 17.0], [-4.6, 4.6, 17.0], [-4.6, 4.6, 20.26], [-2.3, 6.9, 20.26], [-2.32, 6.91, 23.36], [-4.69, 4.62, 23.4], [-5.27, 5.04, 26.96], [-2.39, 6.04, 26.57], [-4.61, 9.21, 7.38], [-6.91, 6.9, 7.23], [-6.9, 6.9, 10.36], [-4.6, 9.2, 10.45], [-4.6, 9.2, 13.75], [-6.9, 6.9, 13.75], [-6.9, 6.9, 17.0], [-4.6, 9.2, 17.0], [-4.6, 9.2, 20.26], [-6.9, 6.9, 20.26], [-6.95, 7.05, 23.42], [-4.56, 9.15, 23.4], [-3.69, 8.59, 27.31], [-6.6, 7.76, 26.77], [-0.01, 0.01, 7.38], [2.3, 2.3, 7.23], [-11.5, 11.5, 10.36], [-9.2, 13.8, 10.45], [0.0, 0.0, 13.75], [2.3, 2.3, 13.75], [2.3, 2.3, 17.0], [0.0, 0.0, 17.0], [0.0, 0.0, 20.26], [2.3, 2.3, 20.26], [2.25, 2.37, 23.4], [-9.19, 13.75, 23.45], [-8.06, 12.38, 27.48], [-12.01, 10.82, 26.71], [-0.01, 4.61, 7.38], [-2.31, 2.3, 7.23], [-2.3, 2.3, 10.36], [-0.0, 4.6, 10.45], [-0.0, 4.6, 13.75], [-2.3, 2.3, 13.75], [-2.3, 2.3, 17.0], [-0.0, 4.6, 17.0], [-0.0, 4.6, 20.26], [-2.3, 2.3, 20.26], [-2.56, 2.36, 23.82], [-0.0, 4.57, 23.44], [0.14, 4.23, 27.18], [-3.04, 2.38, 26.97], [-6.06, 5.97, 50.2], [-7.49, 7.4, 50.37], [-8.99, 6.6, 49.57], [-10.32, 7.93, 49.33], [-8.4, 6.01, 47.81], [-2.47, 9.28, 47.59], [-9.36, 9.28, 46.77], [-7.82, 7.73, 46.71], [-5.91, 5.83, 44.69], [-7.46, 7.37, 44.6], [-8.99, 6.6, 43.73], [-10.32, 7.94, 43.58], [-8.4, 6.02, 42.04], [-2.47, 9.28, 41.89], [-9.38, 9.29, 41.01], [-7.83, 7.74, 40.93], [-5.91, 5.83, 38.92], [-7.46, 7.37, 38.83], [-8.99, 6.6, 37.96], [-10.32, 7.94, 37.8], [-8.4, 6.02, 36.27], [-2.47, 9.28, 36.11], [-9.38, 9.29, 35.24], [-7.83, 7.74, 35.16], [-5.9, 5.83, 33.16], [-7.44, 7.38, 33.05], [-8.96, 6.6, 32.2], [-10.31, 7.93, 32.03], [-8.38, 6.03, 30.45], [-7.01, 4.69, 30.32], [-9.37, 9.28, 29.43], [-7.8, 7.76, 29.41], [-2.22, 2.13, 50.2], [-3.66, 3.57, 50.37], [-0.55, 7.37, 49.57], [-1.89, 8.7, 49.33], [0.04, 6.78, 47.81], [1.37, 5.45, 47.59], [-5.53, 5.44, 46.77], [-3.98, 3.89, 46.71], [-2.08, 1.99, 44.69], [-3.63, 3.53, 44.6], [-0.55, 7.37, 43.73], [-1.88, 8.71, 43.58], [0.03, 6.79, 42.04], [1.36, 5.45, 41.89], [-5.54, 5.45, 41.01], [-3.99, 3.91, 40.93], [-2.08, 1.99, 38.92], [-3.63, 3.53, 38.83], [-0.55, 7.37, 37.96], [-1.88, 8.71, 37.8], [0.03, 6.79, 36.27], [1.36, 5.45, 36.11], [-5.54, 5.45, 35.24], [-3.99, 3.91, 35.16], [-2.08, 1.99, 33.15], [-3.63, 3.54, 33.06], [-0.57, 7.37, 32.22], [-1.88, 8.72, 32.04], [-0.01, 6.74, 30.52], [1.35, 5.43, 30.38], [-5.44, 5.37, 29.4], [-3.9, 3.79, 29.46], [-7.59, 12.1, 50.2], [-9.02, 13.54, 50.37], [3.28, 3.53, 49.57], [1.95, 4.86, 49.33], [-9.93, 12.14, 47.81], [-8.6, 10.82, 47.59], [-1.7, 1.61, 46.77], [4.45, 4.66, 46.71], [-7.45, 11.96, 44.69], [-8.99, 13.5, 44.6], [3.28, 3.53, 43.73], [1.95, 4.87, 43.58], [-9.94, 12.16, 42.04], [-8.61, 10.82, 41.89], [-1.71, 1.62, 41.01], [4.44, 4.68, 40.93], [-7.45, 11.96, 38.92], [-8.99, 13.5, 38.83], [3.28, 3.53, 37.96], [1.95, 4.87, 37.8], [-9.94, 12.16, 36.27], [-8.61, 10.82, 36.11], [-1.71, 1.62, 35.24], [4.44, 4.68, 35.16], [-7.44, 11.96, 33.15], [-8.99, 13.5, 33.06], [3.26, 3.51, 32.25], [1.93, 4.84, 32.09], [-9.97, 12.13, 30.51], [-8.63, 10.8, 30.38], [-1.74, 1.65, 29.64], [-0.29, 0.21, 29.66], [-3.75, 8.27, 50.2], [-5.19, 9.7, 50.37], [-6.69, 8.9, 49.57], [-8.02, 10.23, 49.33], [-6.1, 8.31, 47.81], [-4.77, 6.98, 47.59], [-7.06, 11.58, 46.77], [-5.52, 10.03, 46.71], [-3.61, 8.13, 44.69], [-5.16, 9.67, 44.6], [-6.69, 8.9, 43.73], [-8.02, 10.24, 43.58], [-6.1, 8.32, 42.04], [-4.77, 6.98, 41.89], [-7.08, 11.59, 41.01], [-5.53, 10.05, 40.93], [-3.61, 8.13, 38.92], [-5.16, 9.67, 38.83], [-6.69, 8.9, 37.96], [-8.02, 10.24, 37.8], [-6.1, 8.32, 36.27], [-4.77, 6.98, 36.11], [-7.08, 11.59, 35.24], [-5.53, 10.05, 35.16], [-3.61, 8.13, 33.14], [-5.14, 9.68, 33.06], [-6.67, 8.9, 32.21], [-8.02, 10.22, 32.05], [-6.07, 8.35, 30.48], [-4.75, 6.97, 30.3], [-7.16, 11.65, 29.52], [-5.61, 10.17, 29.44], [0.08, 4.43, 50.2], [-1.36, 5.87, 50.37], [-2.85, 5.07, 49.57], [-4.19, 6.4, 49.33], [-2.26, 4.47, 47.81], [-0.93, 3.15, 47.59], [-3.23, 7.74, 46.77], [-1.68, 6.2, 46.71], [0.22, 4.29, 44.69], [-1.32, 5.83, 44.6], [-2.85, 5.06, 43.73], [-4.18, 6.4, 43.58], [-2.27, 4.49, 42.04], [-0.94, 3.15, 41.89], [-3.24, 7.75, 41.01], [-1.69, 6.21, 40.93], [0.22, 4.29, 38.92], [-1.32, 5.83, 38.83], [-2.85, 5.06, 37.96], [-4.18, 6.4, 37.8], [-2.27, 4.49, 36.27], [-0.94, 3.15, 36.11], [-3.24, 7.75, 35.24], [-1.69, 6.21, 35.16], [0.2, 4.31, 33.18], [-1.34, 5.85, 33.07], [-2.86, 5.08, 32.21], [-4.19, 6.41, 32.02], [-2.24, 4.5, 30.52], [-0.92, 3.15, 30.39], [-3.26, 7.82, 29.48], [-1.77, 6.27, 29.43], [-9.89, 9.8, 50.2], [-11.33, 11.24, 50.37], [0.98, 1.23, 49.57], [-0.35, 2.56, 49.33], [-12.23, 9.84, 47.81], [-10.9, 8.52, 47.59], [0.61, 3.91, 46.77], [2.15, 2.36, 46.71], [-9.75, 9.66, 44.69], [-11.29, 11.2, 44.6], [0.98, 1.23, 43.73], [-0.35, 2.57, 43.58], [-12.24, 9.86, 42.04], [-10.91, 8.52, 41.89], [0.59, 3.92, 41.01], [2.14, 2.38, 40.93], [-9.75, 9.66, 38.92], [-11.29, 11.2, 38.83], [0.98, 1.23, 37.96], [-0.35, 2.57, 37.8], [-12.24, 9.86, 36.27], [-10.91, 8.52, 36.11], [0.59, 3.92, 35.24], [2.14, 2.38, 35.16], [-9.74, 9.64, 33.17], [-11.28, 11.18, 33.09], [0.99, 1.24, 32.25], [-0.33, 2.58, 32.09], [-12.23, 9.87, 30.54], [-10.9, 8.54, 30.35], [0.58, 3.93, 29.48], [2.09, 2.4, 29.43]], "relaxed_positions_A": [[-9.21, 9.21, 7.38], [-6.91, 11.51, 7.23], [-6.9, 11.5, 10.36], [-9.2, 9.2, 10.45], [-9.2, 9.2, 13.75], [-6.9, 11.5, 13.75], [-6.9, 11.5, 17.0], [-9.2, 9.2, 17.0], [-9.2, 9.2, 20.26], [-6.9, 11.5, 20.26], [-6.95, 11.56, 23.34], [-9.2, 9.26, 23.45], [-9.3, 9.55, 27.04], [-5.46, 11.33, 26.53], [-4.61, 4.61, 7.38], [-2.31, 6.9, 7.23], [-2.3, 6.9, 10.36], [-4.6, 4.6, 10.45], [-4.6, 4.6, 13.75], [-2.3, 6.9, 13.75], [-2.3, 6.9, 17.0], [-4.6, 4.6, 17.0], [-4.6, 4.6, 20.26], [-2.3, 6.9, 20.26], [-2.29, 6.96, 23.32], [-4.66, 4.62, 23.43], [-5.22, 5.03, 26.82], [-2.34, 6.04, 26.57], [-4.61, 9.21, 7.38], [-6.91, 6.9, 7.23], [-6.9, 6.9, 10.36], [-4.6, 9.2, 10.45], [-4.6, 9.2, 13.75], [-6.9, 6.9, 13.75], [-6.9, 6.9, 17.0], [-4.6, 9.2, 17.0], [-4.6, 9.2, 20.26], [-6.9, 6.9, 20.26], [-6.96, 7.02, 23.37], [-4.56, 9.16, 23.42], [-3.61, 8.58, 27.31], [-6.55, 7.84, 26.79], [-0.01, 0.01, 7.38], [2.3, 2.3, 7.23], [-11.5, 11.5, 10.36], [-9.2, 13.8, 10.45], [0.0, 0.0, 13.75], [2.3, 2.3, 13.75], [2.3, 2.3, 17.0], [0.0, 0.0, 17.0], [0.0, 0.0, 20.26], [2.3, 2.3, 20.26], [2.26, 2.38, 23.37], [-9.23, 13.76, 23.51], [-8.02, 12.35, 27.43], [-12.04, 10.8, 26.73], [-0.01, 4.61, 7.38], [-2.31, 2.3, 7.23], [-2.3, 2.3, 10.36], [-0.0, 4.6, 10.45], [0.0, 4.6, 13.75], [-2.3, 2.3, 13.75], [-2.3, 2.3, 17.0], [0.0, 4.6, 17.0], [0.0, 4.6, 20.26], [-2.3, 2.3, 20.26], [-2.44, 2.36, 23.55], [-0.02, 4.56, 23.45], [0.2, 4.27, 27.14], [-3.13, 2.5, 26.91], [-6.06, 5.98, 50.21], [-7.5, 7.42, 50.38], [-8.99, 6.62, 49.58], [-10.33, 7.95, 49.34], [-8.4, 6.02, 47.82], [-2.47, 9.3, 47.6], [-9.37, 9.29, 46.78], [-7.82, 7.74, 46.72], [-5.92, 5.84, 44.7], [-7.47, 7.38, 44.61], [-9.0, 6.61, 43.74], [-10.33, 7.95, 43.59], [-8.41, 6.04, 42.05], [-2.48, 9.3, 41.9], [-9.39, 9.3, 41.02], [-7.84, 7.76, 40.94], [-5.92, 5.84, 38.93], [-7.47, 7.38, 38.84], [-9.0, 6.61, 37.97], [-10.33, 7.95, 37.81], [-8.41, 6.04, 36.28], [-2.48, 9.3, 36.12], [-9.39, 9.3, 35.25], [-7.84, 7.76, 35.17], [-5.9, 5.84, 33.15], [-7.45, 7.39, 33.06], [-8.96, 6.61, 32.19], [-10.31, 7.93, 32.03], [-8.37, 6.04, 30.45], [-7.0, 4.7, 30.31], [-9.36, 9.28, 29.45], [-7.78, 7.77, 29.39], [-2.23, 2.15, 50.21], [-3.66, 3.58, 50.38], [-0.56, 7.38, 49.58], [-1.89, 8.71, 49.34], [0.03, 6.79, 47.82], [1.36, 5.46, 47.6], [-5.54, 5.46, 46.78], [-3.99, 3.91, 46.72], [-2.08, 2.01, 44.7], [-3.63, 3.55, 44.61], [-0.56, 7.38, 43.74], [-1.89, 8.72, 43.59], [0.03, 6.8, 42.05], [1.36, 5.46, 41.9], [-5.55, 5.47, 41.02], [-4.0, 3.92, 40.94], [-2.08, 2.01, 38.93], [-3.63, 3.55, 38.84], [-0.56, 7.38, 37.97], [-1.89, 8.72, 37.81], [0.03, 6.8, 36.28], [1.36, 5.46, 36.12], [-5.55, 5.47, 35.25], [-4.0, 3.92, 35.17], [-2.08, 2.0, 33.14], [-3.64, 3.54, 33.07], [-0.57, 7.38, 32.21], [-1.88, 8.72, 32.04], [-0.01, 6.74, 30.54], [1.36, 5.43, 30.37], [-5.44, 5.37, 29.41], [-3.91, 3.79, 29.42], [-7.6, 12.12, 50.21], [-9.03, 13.55, 50.38], [3.28, 3.55, 49.58], [1.94, 4.88, 49.34], [-9.94, 12.16, 47.82], [-8.61, 10.83, 47.6], [-1.7, 1.62, 46.78], [4.45, 4.68, 46.72], [-7.45, 11.98, 44.7], [-9.0, 13.52, 44.61], [3.28, 3.55, 43.74], [1.94, 4.89, 43.59], [-9.94, 12.17, 42.05], [-8.61, 10.83, 41.9], [-1.72, 1.63, 41.02], [4.44, 4.69, 40.94], [-7.45, 11.98, 38.93], [-9.0, 13.52, 38.84], [3.28, 3.55, 37.97], [1.94, 4.89, 37.81], [-9.94, 12.17, 36.28], [-8.61, 10.83, 36.12], [-1.72, 1.63, 35.25], [4.44, 4.69, 35.17], [-7.44, 11.97, 33.14], [-9.0, 13.51, 33.07], [3.26, 3.53, 32.24], [1.93, 4.85, 32.09], [-9.98, 12.13, 30.52], [-8.64, 10.81, 30.36], [-1.72, 1.63, 29.67], [-0.27, 0.2, 29.62], [-3.76, 8.28, 50.21], [-5.2, 9.72, 50.38], [-6.69, 8.92, 49.58], [-8.03, 10.25, 49.34], [-6.1, 8.32, 47.82], [-4.77, 7.0, 47.6], [-7.07, 11.59, 46.78], [-5.52, 10.05, 46.72], [-3.62, 8.14, 44.7], [-5.17, 9.68, 44.61], [-6.69, 8.91, 43.74], [-8.03, 10.25, 43.59], [-6.11, 8.34, 42.05], [-4.78, 7.0, 41.9], [-7.08, 11.6, 41.02], [-5.54, 10.06, 40.94], [-3.62, 8.14, 38.93], [-5.17, 9.68, 38.84], [-6.69, 8.91, 37.97], [-8.03, 10.25, 37.81], [-6.11, 8.34, 36.28], [-4.78, 7.0, 36.12], [-7.08, 11.6, 35.25], [-5.54, 10.06, 35.17], [-3.61, 8.14, 33.13], [-5.15, 9.7, 33.07], [-6.66, 8.91, 32.2], [-8.01, 10.23, 32.05], [-6.06, 8.36, 30.49], [-4.75, 6.96, 30.28], [-7.16, 11.66, 29.52], [-5.61, 10.18, 29.42], [0.07, 4.45, 50.21], [-1.36, 5.89, 50.38], [-2.86, 5.08, 49.58], [-4.19, 6.41, 49.34], [-2.27, 4.49, 47.82], [-0.94, 3.16, 47.6], [-3.24, 7.76, 46.78], [-1.69, 6.21, 46.72], [0.22, 4.31, 44.7], [-1.33, 5.85, 44.61], [-2.86, 5.08, 43.74], [-4.19, 6.42, 43.59], [-2.27, 4.5, 42.05], [-0.94, 3.16, 41.9], [-3.25, 7.77, 41.02], [-1.7, 6.23, 40.94], [0.22, 4.31, 38.93], [-1.33, 5.85, 38.84], [-2.86, 5.08, 37.97], [-4.19, 6.42, 37.81], [-2.27, 4.5, 36.28], [-0.94, 3.16, 36.12], [-3.25, 7.77, 35.25], [-1.7, 6.23, 35.17], [0.19, 4.32, 33.18], [-1.35, 5.86, 33.08], [-2.87, 5.08, 32.21], [-4.19, 6.42, 32.02], [-2.25, 4.49, 30.53], [-0.92, 3.15, 30.37], [-3.25, 7.81, 29.5], [-1.77, 6.25, 29.44], [-9.9, 9.82, 50.21], [-11.33, 11.25, 50.38], [0.98, 1.25, 49.58], [-0.36, 2.58, 49.34], [-12.24, 9.86, 47.82], [-10.91, 8.53, 47.6], [0.6, 3.92, 46.78], [2.15, 2.38, 46.72], [-9.75, 9.67, 44.7], [-11.3, 11.22, 44.61], [0.98, 1.24, 43.74], [-0.36, 2.58, 43.59], [-12.24, 9.87, 42.05], [-10.91, 8.53, 41.9], [0.59, 3.93, 41.02], [2.13, 2.39, 40.94], [-9.75, 9.67, 38.93], [-11.3, 11.22, 38.84], [0.98, 1.24, 37.97], [-0.36, 2.58, 37.81], [-12.24, 9.87, 36.28], [-10.91, 8.53, 36.12], [0.59, 3.93, 35.25], [2.13, 2.39, 35.17], [-9.74, 9.65, 33.15], [-11.28, 11.19, 33.09], [0.99, 1.25, 32.25], [-0.33, 2.58, 32.1], [-12.23, 9.87, 30.55], [-10.9, 8.54, 30.34], [0.57, 3.95, 29.49], [2.08, 2.41, 29.42]], "largest_force_eV_per_A": 0.044}, "notes_on_the_results": {"warnings": ["Spin–orbit coupling may close or invert PbTe's gap, so its edges may be out by a few tenths of an eV.", "The joined cell has rearranged, moving an atom of Pb in PbTe by 2.0 Å, and another search could end elsewhere.", "The crystals have begun to react or mix, and the values include that. These atoms have lost at least half of their shortest bonds to their own crystal, and are bonded to the other: 1 Pb of PbTe (from Te to N).", "The comparison with measurements had no search of the whole zone, and took every spin–orbit shift from r²SCAN, so it doesn't test how the edges of PbTe are found here."]}, "run_times": ["structure search with the learned potential PET-MAD and D3 (262 atoms): 587 s on 16 vCPUs (Intel Xeon).", "r²SCAN+rVV10 potentials and edges of a bulk crystal in our DFT code, 2 runs (2 to 8 atoms): 5 to 8 s each on 16 vCPUs (AMD EPYC, Intel Xeon).", "HSE06 band edges of a bulk crystal in our DFT code, 2 runs (2 to 8 atoms): 7 to 9 s each on 16 vCPUs (AMD EPYC).", "r²SCAN+rVV10 relaxation of a slab in our DFT code (262 atoms): 1,678 s on 60 vCPUs (Intel Xeon).", "r²SCAN+rVV10 single point of a slab in our DFT code (262 atoms): 427 s on 60 vCPUs (Intel Xeon).", "r²SCAN+rVV10 relaxation of a slab in our DFT code, 2 runs (70 to 192 atoms): 52 to 255 s each on 16 vCPUs (AMD EPYC, Intel Xeon).", "r²SCAN+rVV10 single point of a slab in our DFT code, 2 runs (70 to 192 atoms): 80 to 349 s each on 16 vCPUs (Intel Xeon).", "HSE06 band edges of PbTe, at listed points and over the zone, in our DFT code (2 atoms): 8 s on 16 vCPUs (AMD EPYC).", "HSE06 band edges of PbTe over the zone, without and with spin–orbit coupling, each started from r²SCAN, in our DFT code (2 atoms): 23 s on 16 vCPUs (Intel Xeon).", "HSE06 band edges of AlInN₂, at listed points and over the zone, in our DFT code (8 atoms): 13 s on 16 vCPUs (Intel Xeon)."]}